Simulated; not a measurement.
{"formula": "Ir3Si7", "space_group": "Im-3m", "property": "orbital make-up of the electronic states", "method": {"name": "r²SCAN, with Löwdin's projections of the states", "program": "our DFT code", "known_error": "In our tests on 61 crystals, our DFT code and VASP agreed within 0.05 eV on a centre and 1 point on a share nine times in ten, but another choice of orbitals often changes a share by 10 to 60% of itself, and typically moves a centre by 0.1 eV, or by 0.3 for an early metal's d and 0.7 for a metal's p."}, "notes": ["Our DFT code projects the states on free atoms' orbitals, made orthogonal by Löwdin's method, and our own script averages over energy, so counts and shares are approximate.", "A shell's centre is the mean energy of the middle 80% of its filled states, over all its element's atoms, and its marks are the means around their 10% and 90% points. Its count includes its share of the bonds, so a formally empty shell has one too.", "Energies are from the valence-band top, and states are counted down to −12 eV, or −17 for Si 3p. A shell may have gaps between its marks, so its centre is a mean and needn't be a level. Weight in a distant band can pull a mark far out, and the centre too.", "The shares of the highest filled and the lowest empty state are means over any states that are degenerate with them. Those within 0.3 eV can differ, since a flatter band nearby can outweigh that state.", "The rest of the states lies in shells that aren't named, such as most elements' outer s, or in no orbital, as between the atoms. Most metals' empty p shells aren't projected on, so their neighbours' counts and shares take in part of that weight.", "These states are calculated without spin–orbit coupling, which would split Ir 5d.", "The remaining notes are on the crystal's structure and ground state.", "In an intermetallic compound, boride, carbide or silicide of a transition metal, the gap in r²SCAN can be too wide as well as too narrow."], "structure": {"cell": {"a": 8.39}, "sites": [["Ir", "12e", 0.3385, 0, 0], ["Si", "12d", 0.25, 0, 0.5], ["Si", "16f", 0.1684, 0.1684, 0.1684]], "relaxed_in": "r²SCAN", "starting_structure": "a guess, made by putting other elements into another crystal's structure, and relaxing or resizing it with learned potentials"}, "values": {"filled_shells": {"Ir 5d": {"electrons_per_atom": 8.0, "centre_eV": -4.79, "lower_mark_eV": -7.9, "upper_mark_eV": -2.4}, "Si 3p": {"electrons_per_atom": 2.7, "centre_eV": -4.79, "lower_mark_eV": -9.9, "upper_mark_eV": -1.2}}, "shares_within_0.3_eV_of_the_valence_band_top_percent": {"Si 3p": 74, "Ir 5d": 8, "the rest": 18}, "shares_within_0.3_eV_of_the_conduction_band_bottom_percent": {"Si 3p": 44, "Ir 5d": 40, "the rest": 16}, "shares_of_the_highest_filled_state_percent": {"Si 3p": 73, "Ir 5d": 5, "the rest": 21}, "shares_of_the_lowest_empty_state_percent": {"Si 3p": 42, "Ir 5d": 40, "the rest": 18}}, "ground_state": {"method": "r²SCAN", "program": "our DFT code", "energy_above_hull_meV_per_atom": 60, "magnetic_order": "none"}, "run_times": {"this_property": ["Our DFT code, r²SCAN single point with density of states (20 atoms, 5×5×5 k-mesh, 10×10×10 k-mesh for the density of states): 15 s on 16 vCPUs (AMD EPYC)."]}}